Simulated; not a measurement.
{"series": "Adsorption of O on H-ended (100) faces", "what_changes": "the semiconductor", "about": "These values are gathered from the members' own records, and the series may have further members that aren't given here. A pair of members is compared in the methods that have both. The methods disagree on it if two put it in opposite orders, each by more than any stated margin, and it's otherwise too close to tell if one is within that margin. Signs are counted likewise. A percentage is null where the mean size is within the margin. Agreement between methods doesn't show that they're right.", "quantities": [{"quantity": "adsorption energy, in eV", "methods_and_checks": ["Plane-wave PAW DFT, with one adsorbate in a periodic slab's cell. A learned potential proposed the poses, r²SCAN+rVV10 relaxed the best, and the other functionals took its lowest structure, which they relaxed again on metals and left as it was elsewhere, so another form may be lower in them. Each value is for the lowest structure found in which the adsorbate stays whole, counted from the clean slab and the free adsorbate, and is negative for binding. A member that reacted in every start, or in effect in its lowest structure, is missing. Reactions weren't searched for and no barrier was calculated, so a member with no remark on a lower product may be only metastable too. Members can also differ in their cell, as each one's coverage shows, and unlike surfaces in their slab's thickness and in how fully they're ended."], "members": [{"member": "Si₀.₅Ge₀.₅(100)-(2×1), with one H on each dimer atom", "note": "0.8 per nm²; O bonded to the surface's Si at 1.64 Å, with 1 Si–Si bond of the slab opened; its class is unchecked against measurements", "r²SCAN+rVV10": -6.43, "rev-vdW-DF2": -6.52, "RPBE-D3": -6.0, "HSE06-D3": -6.18, "ωB97M-V": -6.48}, {"member": "Ge(100)-(2×1), with one H on each dimer atom", "note": "0.8 per nm²; O bonded to the surface's Ge at 1.79 Å, with 1 Ge–Ge bond of the slab opened; the search also met a lower product of a reaction, at -5.34 eV in r²SCAN+rVV10; its class is unchecked against measurements", "r²SCAN+rVV10": -5.31, "rev-vdW-DF2": -5.46, "RPBE-D3": -5.1, "HSE06-D3": -5.09, "ωB97M-V": -5.27}, {"member": "GaAs(100)-(2×2), ending in As dimers with one H each", "note": "0.8 per nm²; O bonded to the surface's As at 1.87 Å, with 1 As–Ga bond of the slab opened, reaching below the outermost atoms; the search also met a lower product of a reaction, at -4.93 eV in r²SCAN+rVV10; its class is unchecked against measurements", "r²SCAN+rVV10": -4.82, "rev-vdW-DF2": -5.15, "RPBE-D3": -4.73, "HSE06-D3": -4.49, "ωB97M-V": -4.77}, {"member": "InP(100)-(2×2), ending in P dimers with one H each", "note": "0.7 per nm²; O bonded to the surface's P at 1.55 Å, with 1 In–P bond of the slab opened; its class is unchecked against measurements", "r²SCAN+rVV10": -5.42, "rev-vdW-DF2": -5.55, "RPBE-D3": -5.14, "HSE06-D3": -5.18, "ωB97M-V": -5.33}], "agreement": {"margin": 0.05, "all methods": {"on_each_member's_sign": {"agree": 4, "disagree": 0}, "on_each_pair's_order": {"agree": 5, "disagree": 0, "too_close_to_tell": 1}}, "rev-vdW-DF2 against r²SCAN+rVV10": {"on_each_member's_sign": {"agree": 4, "disagree": 0}, "on_each_pair's_order": {"agree": 6, "disagree": 0}, "mean_difference": -0.175, "mean_absolute_difference_as_percent_of_the_mean_size": 3.2, "mean_absolute_difference_in_changes_between_members_as_percent_of_their_mean_size": 15.0}, "RPBE-D3 against r²SCAN+rVV10": {"on_each_member's_sign": {"agree": 4, "disagree": 0}, "on_each_pair's_order": {"agree": 5, "disagree": 0, "too_close_to_tell": 1}, "mean_difference": 0.252, "mean_absolute_difference_as_percent_of_the_mean_size": 4.6, "mean_absolute_difference_in_changes_between_members_as_percent_of_their_mean_size": 22.1}, "HSE06-D3 against r²SCAN+rVV10": {"on_each_member's_sign": {"agree": 4, "disagree": 0}, "on_each_pair's_order": {"agree": 6, "disagree": 0}, "mean_difference": 0.26, "mean_absolute_difference_as_percent_of_the_mean_size": 4.7, "mean_absolute_difference_in_changes_between_members_as_percent_of_their_mean_size": 6.9}, "ωB97M-V against r²SCAN+rVV10": {"on_each_member's_sign": {"agree": 4, "disagree": 0}, "on_each_pair's_order": {"agree": 6, "disagree": 0}, "mean_difference": 0.0325, "mean_absolute_difference_as_percent_of_the_mean_size": 1.0, "mean_absolute_difference_in_changes_between_members_as_percent_of_their_mean_size": 8.7}}}]}